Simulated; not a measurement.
{"formula": "Ra3Gd2MoO9", "space_group": "P-3m1", "property": "orbital make-up of the electronic states", "method": {"name": "r²SCAN, with Löwdin's projections of the states", "program": "our DFT code", "known_error": "In our tests on 61 crystals, our DFT code and VASP agreed within 0.05 eV on a centre and 1 point on a share nine times in ten, but another choice of orbitals often changes a share by 10 to 60% of itself, and typically moves a centre by 0.1 eV, or by 0.3 for an early metal's d and 0.7 for a metal's p."}, "notes": ["Our DFT code projects the states on free atoms' orbitals, made orthogonal by Löwdin's method, and our own script averages over energy, so counts and shares are approximate.", "A shell's centre is the mean energy of the middle 80% of its filled states, over all its element's atoms, and its marks are the means around their 10% and 90% points. Its count includes its share of the bonds, so a formally empty shell has one too.", "What a shell has below the lowest energy that is counted, as in the 2s bands of N, O and F, is left out, so its count can be short.", "r²SCAN puts Gd's filled 4f states about 3 eV too high, and its empty ones too low.", "Energies are from the valence-band top, and states are counted down to −12 eV. A shell may have gaps between its marks, so its centre is a mean and needn't be a level. Weight in a distant band can pull a mark far out, and the centre too.", "The shares of the highest filled and the lowest empty state are means over any states that are degenerate with them. Those within 0.3 eV can differ, since a flatter band nearby can outweigh that state.", "The rest of the states lies in shells that aren't named, such as most elements' outer s, or in no orbital, as between the atoms. Most metals' empty p shells aren't projected on, so their neighbours' counts and shares take in part of that weight.", "The empty d shell of Ra is projected on for the shares, and not for the counts.", "The d shells of Ra and Gd are wide enough to take in part of the neighbours' states, so their weight in the filled states can be too high.", "These states are calculated without spin–orbit coupling, which would split Gd 4f.", "The remaining notes are on the crystal's structure and ground state.", "Nearly all the compounds of Ra from which the hull is built are copies of like elements' compounds, so a missing competing phase is likelier than usual.", "The gap in r²SCAN is typically 20 to 30% too narrow, by our tests.", "r²SCAN can choose the wrong magnetic order, or give one to a crystal that really has none."], "caution": "The crystal's structure or ground state is in some doubt; see the notes after the results.", "structure": {"cell": {"a": 6.145, "c": 7.506}, "sites": [["Ra", "1a", 0, 0, 0], ["Ra", "2d", "1/3", "2/3", 0.323], ["Gd", "2d", "1/3", "2/3", 0.8292], ["Mo", "1b", 0, 0, 0.5], ["O", "3e", 0.5, 0, 0], ["O", "6i", 0.1491, 0.8509, 0.647]], "relaxed_in": "r²SCAN", "starting_structure": "a guess, made by putting other elements into another crystal's structure, with its cell estimated from like compounds, by learned potentials and a fit to DFT's volumes"}, "values": {"filled_shells": {"Gd 5d": {"electrons_per_atom": 1.4, "centre_eV": -2.42, "lower_mark_eV": -6.7, "upper_mark_eV": -1.1}, "Gd 4f": {"electrons_per_atom": 7.1, "centre_eV": -1.93, "lower_mark_eV": -2.4, "upper_mark_eV": -1.0}, "Mo 4d": {"electrons_per_atom": 3.4, "centre_eV": -4.48, "lower_mark_eV": -5.0, "upper_mark_eV": -3.8}, "O 2p": {"electrons_per_atom": 5.0, "centre_eV": -1.99, "lower_mark_eV": -4.4, "upper_mark_eV": -0.7}}, "shares_within_0.3_eV_of_the_valence_band_top_percent": {"O 2p": 74, "Gd 4f": 19, "Gd 5d": 3, "Ra 6d": 1, "the rest": 3}, "shares_within_0.3_eV_of_the_conduction_band_bottom_percent": {"Mo 4d": 58, "O 2p": 23, "Gd 5d": 7, "Ra 6d": 6, "Gd 4f": 1, "the rest": 5}, "shares_of_the_highest_filled_state_percent": {"O 2p": 77, "Gd 4f": 18, "Gd 5d": 2, "the rest": 3}, "shares_of_the_lowest_empty_state_percent": {"Mo 4d": 58, "O 2p": 17, "Gd 5d": 12, "Ra 6d": 8, "the rest": 5}, "other_spins_edge_below_the_valence_band_top_eV": 0.43, "other_spins_edge_above_the_conduction_band_bottom_eV": 0.05, "top_and_bottom_have_opposite_spins": false}, "ground_state": {"method": "r²SCAN", "program": "our DFT code", "energy_above_hull_meV_per_atom": 0, "magnetic_order": "ferromagnetic", "kind_of_order_is_decided_in_this_method": false}, "notes_on_the_results": {"notes": ["The remaining notes are on the crystal's structure and ground state.", "The magnetic order is undecided, since the lowest states are too close to rank with confidence.", "The gap depends on the order: in r²SCAN and on the same k-points, another state, with opposed spins and no net moment, has a gap that is 0.28 eV wider."]}, "run_times": {"this_property": ["Our DFT code, r²SCAN single point with density of states, 2 runs (15 atoms, 100 k-points, 968-point k-mesh for the density of states, spin-polarised): 75 to 79 s each on 16 vCPUs (Intel Xeon).", "Of these, the runs added for the analysis of the shells (methods run: r²SCAN) used 20 vCPU-minutes.", "Of these, the runs added for the analysis of the band edges (methods run: r²SCAN) used 21 vCPU-minutes.", "A calculation may also rest on runs that weren't added for it."]}}